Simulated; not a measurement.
{"formula": "La3Au2Sn4", "space_group": "C2/m", "property": "orbital make-up of the electronic states", "method": {"name": "r²SCAN, with Löwdin's projections of the states", "program": "our DFT code", "known_error": "In our tests on 61 crystals, our DFT code and VASP agreed within 0.05 eV on a centre and 1 point on a share nine times in ten, but another choice of orbitals often changes a share by 10 to 60% of itself, and typically moves a centre by 0.1 eV, or by 0.3 for an early metal's d and 0.7 for a metal's p."}, "notes": ["Our DFT code projects the states on free atoms' orbitals, made orthogonal by Löwdin's method, and our own script averages over energy, so counts and shares are approximate.", "A shell's centre is the mean energy of the middle 80% of its filled states, over all its element's atoms, and its marks are the means around their 10% and 90% points. Its count includes its share of the bonds, so a formally empty shell has one too.", "Energies are from the Fermi level, and states are counted down to −12 eV, or −17 for La 5d, Sn 5s and Sn 5p. A shell may have gaps between its marks, so its centre is a mean and needn't be a level. Weight in a distant band can pull a mark far out, and the centre too.", "Densities of states are of both spins, and are converged to about 5%, except beside narrow peaks and in dips. Those at the Fermi level are averaged over about 0.1 eV, so beside a steep edge they take in its tail.", "The rest of the states lies in shells that aren't named, such as most elements' outer s, or in no orbital, as between the atoms. Most metals' empty p shells aren't projected on, so their neighbours' counts and shares take in part of that weight.", "The d shell of La is wide enough to take in part of the neighbours' states, so its weight in the filled states and at the Fermi level can be too high.", "The f shell of La is empty in the free atom, so its count is mixed in from other states, and its weight in the filled states and at the Fermi level depends much on the projection.", "These states are calculated without spin–orbit coupling, which would split Au 5d and Sn 5p."], "values": {"filled_shells": {"La 5d": {"electrons_per_atom": 2.1, "centre_eV": -2.18, "lower_mark_eV": -6.7, "upper_mark_eV": -0.3}, "La 4f": {"electrons_per_atom": 0.2, "centre_eV": -1.7, "lower_mark_eV": -5.2, "upper_mark_eV": -0.3}, "Au 5d": {"electrons_per_atom": 9.6, "centre_eV": -4.99, "lower_mark_eV": -5.8, "upper_mark_eV": -4.0}, "Sn 5s": {"electrons_per_atom": 1.4, "centre_eV": -7.64, "lower_mark_eV": -9.4, "upper_mark_eV": -3.2}, "Sn 5p": {"electrons_per_atom": 2.9, "centre_eV": -2.56, "lower_mark_eV": -6.0, "upper_mark_eV": -0.8}}, "states_at_the_fermi_level_per_eV_per_atom": 0.52, "mean_states_per_eV_per_atom_in_ranges_from_the_fermi_level": {"−1.5 to 0 eV": 0.61, "−0.3 to 0 eV": 0.41, "0 to 0.3 eV": 0.44, "0 to 1.5 eV": 0.62}, "shares_at_the_fermi_level_percent": {"La 5d": 62, "Sn 5p": 19, "La 4f": 5, "Au 5d": 4, "Sn 5s": 2, "the rest": 9}, "states_at_the_fermi_level_per_eV_per_atom_of_its_element": {"La 5d": 0.98, "La 4f": 0.075, "Au 5d": 0.085, "Sn 5s": 0.024, "Sn 5p": 0.22}}, "structure": {"cell": {"a": 12.104, "b": 4.705, "c": 9.147, "beta": 102.99}, "sites": [["La", "2a", 0, 0, 0], ["La", "4i", 0.3406, 0, 0.3347], ["Au", "4i", 0.4194, 0, 0.7411], ["Sn", "4i", 0.0772, 0, 0.4014], ["Sn", "4i", 0.2708, 0, 0.9211]], "relaxed_in": "r²SCAN", "starting_structure": "a guess, made by putting other elements into a known structure and scaling its cell"}, "ground_state": {"method": "r²SCAN", "program": "our DFT code", "energy_above_hull_meV_per_atom": 19, "magnetic_order": "none"}, "notes_on_the_results": {"notes": ["Within 1.5 eV of the Fermi level the density of states, per eV and atom and averaged over about 0.1 eV, is highest (1.66) at the upper end of that range. Within 1.5 eV of the Fermi level it is lowest (0.28) at +0.80 eV."]}, "run_times": {"this_property": ["Our DFT code, r²SCAN single point with density of states (9 atoms, 256 k-points, 1,800-point k-mesh for the density of states): 60 s on 16 vCPUs (AMD EPYC)."]}}